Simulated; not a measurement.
{"film": "amorphous In–Ga–Zn oxide (In:Ga:Zn = 1:1:2)", "defect": "an added N₂ molecule", "series": "N₂ molecules in amorphous In–Ga–Zn oxide (In:Ga:Zn = 1:1:2), from site to site", "method": "Plane-wave PAW DFT in our DFT code, at the one k-point (¼, ¼, ¼) and at the film's own fixed lattice. r²SCAN found the structures, with the middle of a smooth cutoff at 330 eV in the searches and then at 540 eV. HSE06, DD-PBE0 and HISS are single points at those structures, at 510 eV. DD-PBE0 has 1/ε∞ = 0.28 of exact exchange, by the film's calculated ε∞, and HISS is a double range-separated hybrid. An even number of electrons was relaxed without spin, and then tested for a lower magnetic state in r²SCAN, but not in the hybrids. \"HSE06, relaxed\" is no single point, but has each structure converged again in HSE06. At each charge DFT relaxed starting structures about the site. Where a first round of those gave a form of the wanted sort, with an even number of electrons, a learned potential proposed more. The lowest form of that sort was taken, which needn't be the lowest in the cell. Where hops were searched, it then settled, step by step, into any lower minimum that it reaches with its charge kept, either over less than 0.2 eV or, if that minimum is no hop away, by a way no higher than its lowest hop. The film wasn't annealed about it. Only whole, neutral N₂ was searched. The first starts lay within about 3.5 Å of the chosen O, and were followed wherever they relaxed to. No dispersion correction was added, which would lower a molecule's energy in the film. Its turning and rattling are treated as harmonic vibrations, which is crude in a wide void. A hop moves the defect by over 1.5 Å, or changes which anions are bonded to each other. It keeps its charge all the way, and in r²SCAN has a barrier back of at least 0.15 eV. Ways on which the charge leaves for a band weren't aimed at, and don't count. A hop may only cross the void that it's in, and leaving that can take several times as much, so the lowest doesn't show how mobile it is. It starts beside its cell's widest void, so the barriers to leaving that are probably higher than those between narrower places. A hop's barrier is r²SCAN's highest saddle over the start, with no zero-point energy or correction for images. Where it has several, those within 0.1 eV of that one were tested too, and some lower ones, as where its prefactor is large. Its rate adds the waiting time over any of them that lengthens the wait by a quarter or more in some method. An untested one may still be the slowest. A rate is along that one way, and counts no time in any minimum but the start. A hop's end may fall further. A single hop may be undone, so these aren't the activation energies of diffusion. Climbing-image nudged elastic bands (NEBs) ran towards the likeliest neighbouring minima. A saddle was sought at each hump, and any that converged was relaxed down both sides, until saddles, or NEBs with no hump, joined the two ends, or a few rounds had run. The lowest hops found are given, with each sort of end in turn. Rates are from harmonic transition-state theory with quantum modes and no thermal expansion, times Skodje and Truhlar's tunnelling factor for a parabolic barrier. A prefactor is one saddle's rate divided by exp(−barrier/kT), so it includes the zero-point energy, which the barrier leaves out. Every method's rate has r²SCAN's prefactor, in which any other mode within 15 cm⁻¹ of zero counts as 15. The modes are the whole cell's, at the lower cutoff. Structures and charges are r²SCAN's. A way that was still unjoined after a few rounds of NEBs was dropped, unless those put it under every joined hop, in which case more were run. In, Ga and Zn count as bonded to O, F or N within 2.65, 2.35 and 2.5 Å, and to Cl within 0.35 more. Two anions are bonded within 2.1 Å, or 2.3 with Cl. A metal's count of O leaves out an added O₂. Its bond to O is broken or made if it passes that length by 0.15 Å on both sides.", "film's_making": "The film is modelled by 8 cubic, periodic and stoichiometric cells of 162 atoms, with no surface and no hydrogen of their own. A learned potential cooled each from a melt, at 30 K/ps from 1,900 to 700 K, at no pressure. Most compositions were cooled more slowly, but those like this one then tend to crystallise. r²SCAN relaxed the cells to zero pressure, though a cube keeps a shear stress of about 1 GPa, and aged them: it put a vacancy (neutral, and +2) or a proton at each O, or a hydride beside each metal atom, relaxed, undid that and relaxed again, and kept any form that was over 0.04 eV lower with no O–O or metal–metal bond. A wider search can still find lower ones. A sputtered or ALD film isn't made so, and its structure may differ.", "known_errors": "At 14 sites of seven such defects in two compositions, r²SCAN's search was repeated with about twice the starts and paths. Two, of F and Cl in an O's place, found lower starts and hadn't ended. Of the others' 14 lowest barriers, eight stayed within 0.05 eV, and six fell, by 3 to 23%, so a lower hop is often missed. Converged again in cells four times as large, in r²SCAN at the lower cutoff, 13 barriers moved by 0.06 eV (root mean square; 4% of their mean), and one of them by about 20%. Another, which moves 26 atoms, didn't converge there. At the same structures, 94 r²SCAN barriers, none of them O₂'s, differed in VASP by 0.05 eV (root mean square; 4% of their mean), and the oxide ion's by 9%. Against the RPA at the same structures, 131 barriers of F, Cl, N₂ and the oxide ion differed by 8% in r²SCAN, 4% in HSE06, 5% in DD-PBE0 and 14% in HISS (root mean squares, over their mean of 1.3 eV). These defects' prefactors weren't tested, and nor was the harmonic approximation.", "lab_check": "We know of no measured barrier or rate that is surely this defect's, so these values are unchecked.", "cell": {"atoms": "In18 Ga18 Zn36 O90", "side_Å": 12.73, "film's_density_g/cm³": 5.67}, "site": "cell 8, site 100, an O that was chosen beside its cell's widest void", "charges": [{"charge": "0", "start": {"it_is": "an N₂ molecule", "bonds": ["N–N at 1.098 Å"], "its_anions": [{"atom": "N", "its_metals_(and_how_many_O_each_has)": "none", "Bader_charge_e": -0.02}, {"atom": "N", "its_metals_(and_how_many_O_each_has)": "Zn at 2.49 Å (4 O)", "Bader_charge_e": -0.11}]}, "search": "24 relaxations at neighbouring places, 16 NEBs and 13 saddles, some of which may be the same", "hops": [{"hop": "N₂ moves to another place", "its_move_Å": 4.32, "saddles_on_the_way": 1, "film's_change": {"furthest_move": "N by 4.56 Å", "move_over_0.5_Å": "2 N, 3 O, 1 Zn and 1 Ga", "bonds_broken": "3 Zn–O"}, "saddle": {"its_unstable_mode_moves_most": "N", "bonds": ["N–N at 1.098 Å"], "its_anions": [{"atom": "N", "its_metals_(and_how_many_O_each_has)": "Zn at 2.44 Å (4 O)", "Bader_charge_e": -0.03}, {"atom": "N", "its_metals_(and_how_many_O_each_has)": "Zn at 2.16 Å (3 O)", "Bader_charge_e": -0.09}], "atoms_within_3.5_Å_of_the_moving_N_xyz": "N 0.00 0.00 0.00; N -0.44 0.80 0.61; Zn -0.34 -2.09 -0.41; O -2.12 -1.24 0.05; O 2.43 -0.71 -0.18; O -1.10 1.24 -1.98; Zn -2.53 0.43 -0.96; O 1.29 2.38 0.62; O 0.80 -0.23 2.67; Zn -0.12 2.76 -0.82; In 2.46 0.55 1.60; O 0.74 -2.89 0.85; Ga -2.31 -1.11 1.90; O -0.62 -2.32 -2.22", "imaginary_wavenumber_cm⁻¹": 80}, "end": {"it_is": "an N₂ molecule", "bonds": ["N–N at 1.100 Å"], "its_anions": [{"atom": "N", "its_metals_(and_how_many_O_each_has)": "Zn at 2.27 Å (3 O)", "Bader_charge_e": -0.08}, {"atom": "N", "its_metals_(and_how_many_O_each_has)": "Zn at 2.40 Å (4 O)", "Bader_charge_e": -0.06}]}, "end_over_the_start_eV": {"r²SCAN": 0.87, "HSE06": 0.87, "DD-PBE0": 0.87, "HISS": 0.79, "HSE06, relaxed": 0.88}, "barrier_eV": {"r²SCAN": 1.15, "HSE06": 1.14, "DD-PBE0": 1.13, "HISS": 1.06, "HSE06, relaxed": 1.15}, "barrier's_range_across_methods": {"eV": 0.09, "percent_of_their_mean": 8}, "zero-point_change_eV": 0.02, "rates": {"100 °C": {"prefactor_THz": 1.1, "log10_of_the_rate_per_second": {"r²SCAN": -3.5, "HSE06": -3.4, "DD-PBE0": -3.2, "HISS": -2.3, "HSE06, relaxed": -3.6}, "range_in_decades": 1.2}, "250 °C": {"prefactor_THz": 1.3, "log10_of_the_rate_per_second": {"r²SCAN": 1.0, "HSE06": 1.1, "DD-PBE0": 1.2, "HISS": 1.9, "HSE06, relaxed": 1.0}, "range_in_decades": 0.9}, "400 °C": {"prefactor_THz": 1.4, "log10_of_the_rate_per_second": {"r²SCAN": 3.5, "HSE06": 3.6, "DD-PBE0": 3.7, "HISS": 4.2, "HSE06, relaxed": 3.5}, "range_in_decades": 0.7}}}], "barriers_of_the_other_hops_that_were_found,_in_r²SCAN_at_the_lower_cutoff_eV": [1.75, 2.95], "notes": ["While its hops were searched, it settled 0.06 eV under the first search's lowest form, in r²SCAN, and they start from there."]}], "note_on_the_runs": "A run of rough relaxations has up to four, with the time of all and the steps of the longest.", "run_times": ["rough r²SCAN relaxations of a search, in our DFT code, 6 runs (164 atoms): 561 to 2,613 s each on 4 vCPUs (AMD EPYC, Intel Xeon).", "rough r²SCAN bands, with their saddles and descents, in our DFT code, 16 runs (164 atoms): 521 to 5,446 s each on 4 vCPUs (AMD EPYC, Intel Xeon).", "r²SCAN saddle search and single point, in our DFT code (164 atoms): 311 s on 8 vCPUs (AMD EPYC).", "single points in HSE06, DD-PBE0, HISS, with the search for lower states, in our DFT code, 2 runs (164 atoms): 42 to 44 s each on one H100.", "HSE06 saddle search and single point, in our DFT code (164 atoms): 36 s on one H100.", "r²SCAN relaxation and single point, in our DFT code (164 atoms): 256 s on 8 vCPUs (AMD EPYC).", "HSE06 relaxation and single point, in our DFT code (164 atoms): 29 s on one H100.", "the whole cell's rough r²SCAN force constants, by finite differences, in our DFT code, 2 runs (164 atoms): 204 s each on one H100."]}